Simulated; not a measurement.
{"property": "the energy of A steps against B steps, from triangular islands", "crystal": "hcp Ti", "terrace": "(0001)", "island_atoms": 10, "series": ["Triangular islands of Ti on Ti(0001), by the island's size", "Triangular islands of 10 atoms on their own metals' close-packed faces, by the metal"], "method": "Plane-wave PAW DFT in VASP 6.6.1, in r²SCAN+rVV10, PBEsol and RPBE, with the dataset Ti_pv (made for PBE), a cutoff of 400 eV and 0.3 eV of first-order Methfessel–Paxton smearing, from which the energies are extrapolated to none. In rVV10, b is 11.95. PBEsol relaxed the atoms, keeping their symmetry, until no force passed 0.010 eV/Å, with rough real-space projectors and 3 k-points in the whole zone. Each method's energy is a single point on that structure, stretched to the method's own bulk lattice, on 9 k-points in PBEsol and as dense a mesh in the others. The runs have no spin. There is no spin–orbit, zero-point or thermal term. No reconstruction was tried, though some real faces and edges have one. Each island lies on a 6×6 slab of 4 layers, whose lower half is held (154 atoms in all). The single points have a dipole correction.", "definitions": "Two equilateral islands of 10 Ti atoms, one layer high and on the crystal's own sites, point opposite ways. One has only A steps, with square microfacets, and the other only B steps, with triangular ones. A positive difference favours B steps. It includes the corners' difference and the islands' interaction with their periodic images, so it only approaches that of long steps. The outline is taken as that of a triangle with the island's area, 13.4 atomic lengths, where an atomic length is the distance between the terrace's nearest neighbours.", "known_errors": "It hasn't been checked against measurements. The slab's thickness and the cell's width weren't varied, so their errors are unknown.", "A_island's_energy_minus_the_B_island's_meV": {"r²SCAN+rVV10": 312, "PBEsol": 192, "RPBE": 190}, "that_for_each_atomic_length_of_outline_meV": {"r²SCAN+rVV10": 23.3, "PBEsol": 14.3, "RPBE": 14.1}, "agreement": "The methods agree on its sign, and their range is 53% of their mean.", "change_in_PBEsol's_difference_on_the_relaxation's_coarser_k_mesh_and_projectors": "+12 meV (6%)", "in_PBEsol": {"atomic_length_ang": 2.9, "A island": {"fall_by_relaxation_eV": 1.51, "mean_bond_within_the_island_ang": 2.822, "mean_height_above_the_clean_terrace_ang": 2.21, "work_function_eV": 3.82, "island's_atoms_ang": ["Ti 2.85 1.64 14.40", "Ti 1.39 -0.72 14.58", "Ti -0.13 -3.36 14.58", "Ti -1.45 -5.80 14.40", "Ti 0.08 1.56 14.58", "Ti -1.45 -0.84 14.62", "Ti -2.77 -3.36 14.58", "Ti -2.98 1.56 14.58", "Ti -4.29 -0.72 14.58", "Ti -5.75 1.64 14.40"]}, "B island": {"fall_by_relaxation_eV": 1.53, "mean_bond_within_the_island_ang": 2.915, "mean_height_above_the_clean_terrace_ang": 2.12, "work_function_eV": 3.75, "island's_atoms_ang": ["Ti 2.84 1.64 14.35", "Ti 4.28 4.05 14.48", "Ti 5.89 6.82 14.48", "Ti 7.25 9.28 14.35", "Ti 5.65 1.69 14.48", "Ti 7.25 4.19 14.50", "Ti 8.61 6.82 14.48", "Ti 8.85 1.69 14.48", "Ti 10.21 4.05 14.48", "Ti 11.66 1.64 14.35"]}}, "bulk_lattices_ang": {"r²SCAN+rVV10": {"a": 2.929, "c": 4.629}, "PBEsol": {"a": 2.9, "c": 4.59}, "RPBE": {"a": 2.965, "c": 4.694}}, "doubts": ["Some of these results are doubtful; see the notes after them."], "notes_on_the_results": {"doubts": ["In r²SCAN+rVV10, spin lowered most clean stepped slabs of this surface. It wasn't tried here, so that method's values may not be of its lowest state."]}, "run_times": ["r²SCAN+rVV10 fit of a bulk lattice, in VASP (2 atoms): 1,013 s on 16 vCPUs (AMD EPYC).", "PBEsol fit of a bulk lattice, in VASP (2 atoms): 333 s on 16 vCPUs (AMD EPYC).", "RPBE fit of a bulk lattice, in VASP (2 atoms): 161 s on 16 vCPUs (AMD EPYC).", "PBEsol relaxation of a slab, in VASP (4 atoms): 34 s on 16 vCPUs (AMD EPYC).", "PBEsol relaxation of a slab, in VASP, which ended unfinished, 2 runs (154 atoms): 7,269 to 7,462 s each on 32 vCPUs (AMD EPYC).", "PBEsol relaxation of a slab, in VASP, 2 runs (154 atoms): 2,100 to 7,119 s each on 32 vCPUs (AMD EPYC, Intel Xeon).", "r²SCAN+rVV10 single point of a slab, in VASP, 2 runs (154 atoms): 15,202 to 18,783 s each on 32 vCPUs (AMD EPYC).", "PBEsol single point of a slab, in VASP, 2 runs (154 atoms): 6,962 to 7,483 s each on 32 vCPUs (AMD EPYC).", "RPBE single point of a slab, in VASP, 2 runs (154 atoms): 7,820 to 7,922 s each on 32 vCPUs (AMD EPYC)."]}